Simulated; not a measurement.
{"series": "Competing phases: perovskite SrTiO₃ with n times 1 Ba for Sr, in the lowest arrangement found, stress-free", "what_changes": "the share", "about": "These values are gathered from the members' own records, and the series may have further members that aren't given here. A pair of members is compared in the methods that have both. The methods disagree on it if two put it in opposite orders, each by more than any stated margin, and it's otherwise too close to tell if one is within that margin. Signs are counted likewise. A percentage is null where the mean size is within the margin. Agreement between methods doesn't show that they're right.", "quantities": [{"quantity": "its energy over the compounds into which it could split, in meV per formula unit", "methods_and_checks": ["DFT in VASP at 0 K, in small ordered cells, from structures that the learned potential PET-MAD proposed. Each functional has its own relaxations, but for HSE06, which is on the r²SCAN+rVV10 structures. For such cells it has no check against measurements. A doped cell is one arrangement in one shape of cell, either of which can decide the sign of a change."], "members": [{"member": "n = 1 in 8 formula units, Sr₇BaTi₈O₂₄", "r²SCAN+rVV10": 11.6, "PBEsol": 11.4, "LDA": 13.9, "HSE06": 10.4}, {"member": "n = 1 in 4 formula units, Sr₃BaTi₄O₁₂", "r²SCAN+rVV10": 23.3, "PBEsol": 20.2, "LDA": 23.9, "HSE06": 21.5}, {"member": "n = 3 in 4 formula units, SrBa₃Ti₄O₁₂", "r²SCAN+rVV10": 22.8, "PBEsol": 17.5, "LDA": 18.9, "HSE06": 22.1}], "agreement": {"margin": 1.5, "all methods": {"on_each_member's_sign": {"agree": 3, "disagree": 0}, "on_each_pair's_order": {"agree": 2, "disagree": 0, "too_close_to_tell": 1}}, "PBEsol against r²SCAN+rVV10": {"on_each_member's_sign": {"agree": 3, "disagree": 0}, "on_each_pair's_order": {"agree": 2, "disagree": 0, "too_close_to_tell": 1}, "mean_difference": -2.87, "mean_absolute_difference_as_percent_of_the_mean_size": 14.9, "mean_absolute_difference_in_changes_between_members_as_percent_of_their_mean_size": 43.6}, "LDA against r²SCAN+rVV10": {"on_each_member's_sign": {"agree": 3, "disagree": 0}, "on_each_pair's_order": {"agree": 2, "disagree": 0, "too_close_to_tell": 1}, "mean_difference": -0.333, "mean_absolute_difference_as_percent_of_the_mean_size": 11.8, "mean_absolute_difference_in_changes_between_members_as_percent_of_their_mean_size": 53.0}, "HSE06 against r²SCAN+rVV10": {"on_each_member's_sign": {"agree": 3, "disagree": 0}, "on_each_pair's_order": {"agree": 2, "disagree": 0, "too_close_to_tell": 1}, "mean_difference": -1.23, "mean_absolute_difference_as_percent_of_the_mean_size": 6.4, "mean_absolute_difference_in_changes_between_members_as_percent_of_their_mean_size": 9.4}}}]}